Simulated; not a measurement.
{"formula": "Sr3IrO6", "space_group": "P1", "property": "surface energy and band edges", "of": {"face": "(1 0 -1)", "terminations": ["O (out of SrIr2O5), with O at 0.12 Å, 2 Sr at 0.77 Å, SrO (out of Sr2O) at 0.97 Å, SrO at 1.16 Å and SrIr2O3 at 1.73 Å beneath it as cut", "O, with Sr (out of Sr2O) at 0.50 Å, O at 1.01 Å, O at 1.13 Å, Sr at 1.27 Å, SrIr2O4 (out of SrIr2O5) at 1.65 Å and O at 1.95 Å beneath it as cut"]}, "method": {"name": "r²SCAN on a slab", "program": "dft"}, "notes": ["The cut isn't flat, but goes round some atoms.", "The slab's two sides differ, so its energy and stress are their means, and any pair of numbers is in the order of the terminations.", "The slab is bare and stoichiometric. A learned potential (PET-OMat) chose its cut and starting positions, from which r²SCAN relaxed it, with its middle held.", "The values leave out spin–orbit coupling.", "The remaining notes are on the crystal's structure and ground state.", "With spin–orbit coupling a gap in r²SCAN is usually too narrow, so it needn't be nearer the real one than the gap without.", "The magnetic orders were compared without spin–orbit coupling, which is strong on Ir, and can change which is lowest.", "r²SCAN can choose the wrong magnetic order, or give one to a crystal that really has none."], "caution": "The crystal's structure or ground state is in some doubt; see the notes after the results.", "structure": {"cell": {"a": 10.078, "b": 10.119, "c": 10.12, "alpha": 80.69, "beta": 71.33, "gamma": 60.66}, "sites": [["Sr", "1a", 0, 0, 0], ["Sr", "1a", 0.0034, 0.911, 0.3414], ["Sr", "1a", 0.0477, 0.3096, 0.0337], ["Sr", "1a", 0.1101, 0.6331, 0.8205], ["Sr", "1a", 0.1849, 0.9523, 0.6004], ["Sr", "1a", 0.3081, 0.2369, 0.3288], ["Sr", "1a", 0.3253, 0.574, 0.4484], ["Sr", "1a", 0.3328, 0.653, 0.0712], ["Sr", "1a", 0.4062, 0.968, 0.8441], ["Sr", "1a", 0.4421, 0.3072, 0.9481], ["Sr", "1a", 0.5463, 0.2241, 0.5733], ["Sr", "1a", 0.5924, 0.8779, 0.4676], ["Sr", "1a", 0.6305, 0.6246, 0.259], ["Sr", "1a", 0.7015, 0.9214, 0.0402], ["Sr", "1a", 0.7244, 0.5967, 0.9003], ["Sr", "1a", 0.8156, 0.2536, 0.7742], ["Sr", "1a", 0.8948, 0.2926, 0.4053], ["Sr", "1a", 0.9274, 0.594, 0.5539], ["Ir", "1a", 0.1738, 0.2685, 0.6873], ["Ir", "1a", 0.3433, 0.9436, 0.1862], ["Ir", "1a", 0.5016, 0.6077, 0.6971], ["Ir", "1a", 0.6627, 0.275, 0.2046], ["Ir", "1a", 0.8504, 0.9305, 0.6827], ["Ir", "1a", 1.0018, 0.6025, 0.1949], ["O", "1a", 0.0536, 0.2716, 0.5719], ["O", "1a", 0.0644, 0.7758, 0.5808], ["O", "1a", 0.0631, 0.3918, 0.2417], ["O", "1a", 0.0913, 0.1484, 0.8241], ["O", "1a", 0.1087, 0.6181, 0.3145], ["O", "1a", 0.1754, 0.0616, 0.3373], ["O", "1a", 0.1885, 0.532, 0.0344], ["O", "1a", 0.2111, 0.9555, 0.0806], ["O", "1a", 0.2527, 0.3811, 0.5449], ["O", "1a", 0.2903, 0.2607, 0.809], ["O", "1a", 0.3001, 0.7639, 0.8106], ["O", "1a", 0.3269, 0.7664, 0.2777], ["O", "1a", 0.3559, 0.0809, 0.6008], ["O", "1a", 0.368, 0.1119, 0.081], ["O", "1a", 0.4028, 0.4869, 0.6912], ["O", "1a", 0.4473, 0.3986, 0.1967], ["O", "1a", 0.4503, 0.7127, 0.5272], ["O", "1a", 0.5, 0.9187, 0.2692], ["O", "1a", 0.5226, 0.8022, 0.0416], ["O", "1a", 0.5515, 0.4973, 0.8702], ["O", "1a", 0.6034, 0.7286, 0.7017], ["O", "1a", 0.6026, 0.1357, 0.3267], ["O", "1a", 0.617, 0.3868, 0.3699], ["O", "1a", 0.645, 0.0848, 0.7852], ["O", "1a", 0.7072, 0.4566, 0.6039], ["O", "1a", 0.7083, 0.1699, 0.0355], ["O", "1a", 0.7333, 0.4143, 0.0898], ["O", "1a", 0.7747, 0.9071, 0.5434], ["O", "1a", 0.8214, 0.7774, 0.8004], ["O", "1a", 0.8163, 0.6485, 0.3521], ["O", "1a", 0.8831, 0.6075, 0.0725], ["O", "1a", 0.8833, 0.1587, 0.2132], ["O", "1a", 0.8837, 0.091, 0.5673], ["O", "1a", 0.9467, 0.8123, 0.1445], ["O", "1a", 0.9505, 0.9481, 0.8066], ["O", "1a", 0.9991, 0.4497, 0.78]], "relaxed_in": "r²SCAN", "starting_structure": "a guess, made by putting other elements into another crystal's structure, and relaxing or resizing it with learned potentials", "slab": {"atoms": 120, "thickness_A": 11.2, "surface_cell": {"a": 10.12, "b": 15.45, "gamma": 103.3}}}, "values": {"mean_surface_energy_J_per_m2": null, "ionisation_energy_eV": null, "electron_affinity_eV": null}, "ground_state": {"method": "r²SCAN", "program": "dft", "energy_above_hull_meV_per_atom": 0, "magnetic_order": "antiferromagnetic"}, "notes_on_the_results": {"notes": ["The slab, or the cell that it's set against, may not have kept the crystal's state of spins and orbitals, since the slab has under a quarter of that cell's gap. More than 3.5 Å below the face, neighbouring atoms move 0.5 Å against each other as the slab relaxes, so it may no longer be a piece of this crystal. So its figures are unreliable, and none is given as a value.", "The cut breaks 28.3 Sr–O (2.37 to 3.15 Å) and 0.7 Ir–O (1.95 Å) bonds per nm², besides 1.3 Sr–O (3.20 to 3.27 Å) contacts, for the two new faces together.", "The remaining notes are on the crystal's structure and ground state.", "The ground state's band edges weren't searched for again with spin–orbit coupling, so its gap with that may be too wide.", "Without a U, the gap in r²SCAN of a compound with moments on an open d shell can be several times too narrow."], "on_the_method": {"known_error": "None applies, since it gives no value."}}, "run_times": {"this_property": ["The learned potential PET-OMat, first guess at the structure, which DFT may not use (120 atoms): 37 s on 4 vCPUs (AMD EPYC).", "The learned potential PET-OMat, screening and relaxations of candidate slabs, 4 runs: from 12 s (at most 96 atoms) to 5.5 min (at most 200 atoms, 1 face) on 16 vCPUs, summing to 10 min.", "r²SCAN single point, 7 runs (spin-polarised): from 8.8 min (120 atoms, 150 k-points) to 62 min (240 atoms, 30 k-points, cell with vacuum) on 32 vCPUs, summing to 3.9 h.", "r²SCAN single point, 4 runs (spin-polarised): from 1.8 min (120 atoms, 18 k-points) to 43 min (240 atoms, 6 k-points, cell with vacuum) on 16 vCPUs, summing to 82 min.", "r²SCAN relaxation in a fixed cell, 2 runs (120 atoms, spin-polarised, cell with vacuum, 6 steps): 16 min (6 k-points) and 16 min (12 k-points) on 16 vCPUs (Intel Xeon).", "r²SCAN single point with band energies, 2 runs (120 atoms, bands at 1 k-point, spin-polarised): 79 s (4 k-points) and 4.5 min (12 k-points) on 16 vCPUs (Intel Xeon).", "HSE06 single point with band energies (120 atoms, 4 k-points, bands at 3 k-points, spin-polarised): 7.3 min on 32 vCPUs (AMD EPYC).", "Together these used 162 vCPU-hours.", "These runs were for 3 cuts of its faces together."]}}